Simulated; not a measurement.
{"property": "wetting of a surface by a metal: the energies of its first pseudomorphic layers", "metal": "Zn", "substrate": "Mo(100)", "series": ["Whole layers on Mo(100), by the metal", "Whole layers of Zn, by the substrate"], "slab": "The slab was cut from the bulk crystal, and its lowest 2 atoms are held. Its cell has 10 atoms.", "method": "Plane-wave PAW DFT in our DFT code, with a dipole correction, a 15×15 k-mesh and 0.15 eV of Gaussian smearing, from which the energies are extrapolated to none. r²SCAN+rVV10 (cutoff 450 eV) chose the structures. PBEsol (420 eV), rev-vdW-DF2 (420 eV) and RPBE (420 eV) relaxed those again wherever they give a value, with no wider search. Each of these has its own lattice constant. r²SCAN+rVV10 in VASP (600 eV) gives single points on r²SCAN+rVV10's structures, for which two starts of the spins were tried. In our DFT code each final energy had a search for lower electronic states with collinear spins, which doesn't try every magnetic order. There is no spin–orbit, zero-point or thermal term, and no vibrations were calculated. The free atom is in each method's lowest state, which needn't be the real atom's.", "search": "Each layer has one atom in the face's smallest cell. It was relaxed from each deep hollow of the best stack so far. Each method then relaxed the best again from a shifted start with no symmetry, while the other places may be saddles. The buried layer began as the first, with its atom and the substrate's top one swapped. The face's smallest cell allows nothing with a longer period, such as a slightly denser or looser layer, a dislocation, a ripple, or an alloy or antiferromagnetic order within a layer, any of which could lie lower. The clean face is unreconstructed too, which favours wetting where the real one reconstructs.", "definitions": "A layer's energy is the best stack's with it less the best without it, for each atom, over the unstrained bulk metal. If the first is negative, a whole layer is lower than large islands on this bare surface, so the metal wets it in equilibrium. If it's positive, this pseudomorphic layer alone doesn't wet.", "known_errors": "This method missed our own mark against measurements. In r²SCAN+rVV10 the first layer's sign gave the observed growth in 29 of 35 pairs, and wrongly said 'wets' in 1 and 'does not wet' in 5, while guessing that metals alone are wetted gets 29. Most of the latter misses are cobalt's. Real growth needn't be in equilibrium, and no nitride or carbide was among those pairs. On twelve of their own faces, metals' layers, which should be zero, were within 0.04 eV of it (about 1% of their cohesive energies). The smallest cell can hold a layer that isn't stable. Growing a stack layer by layer can miss a lower one. ", "doubts": ["Some of these results are doubtful; see the notes after them."], "layers'_energies_over_the_bulk_metal_eV": {"layer 1": {"r²SCAN+rVV10": -1.23, "PBEsol": -1.19, "rev-vdW-DF2": -1.2, "RPBE": -1.14}, "layer 2": {"r²SCAN+rVV10": 0.08, "PBEsol": 0.08, "rev-vdW-DF2": 0.06, "RPBE": 0.09}, "layer 3": {"r²SCAN+rVV10": 0.12, "PBEsol": 0.12, "rev-vdW-DF2": 0.09, "RPBE": 0.09}}, "agreement_on_the_sign": {"layer 1": "all 4 methods agree", "layer 2": "all 4 methods agree", "layer 3": "all 4 methods agree"}, "first_layer's_change_of_the_surface_energy_J_per_m2": {"r²SCAN+rVV10": -1.99, "PBEsol": -1.95, "rev-vdW-DF2": -1.94, "RPBE": -1.81}, "first_layer's_binding_against_free_atoms_eV": {"r²SCAN+rVV10": 2.91, "PBEsol": 2.77, "rev-vdW-DF2": 2.3, "RPBE": 1.88}, "first_layer_buried_under_the_substrate's_top_layer_over_lying_on_it_eV": {"r²SCAN+rVV10": 2.03, "PBEsol": 2.03, "rev-vdW-DF2": 2.05, "RPBE": 2.06}, "free_atom's_unpaired_electrons": {"r²SCAN+rVV10": 0.0, "PBEsol": 0.0, "rev-vdW-DF2": 0.0, "RPBE": 0.0, "r²SCAN+rVV10 in VASP": 0.0}, "bulk_metal_cohesive_energy_eV": {"r²SCAN+rVV10": 1.69, "PBEsol": 1.58, "rev-vdW-DF2": 1.1, "RPBE": 0.74}, "in_r²SCAN+rVV10": {"surface_cell_ang": [[3.143, 0.0], [0.0, 3.143]], "bulk_metal": "hcp, with a = 2.594 Å and c = 4.880 Å", "principal_strains_of_the_layers_percent": {"against bcc (100) at the same volume per atom": [3.0, 3.0]}, "clean_slab": {"work_function_eV": 3.92}, "with 1 layer": {"neighbours_beneath_from_the_first_layer_up": ["4 Mo at 2.66 Å and 1 Mo at 2.96 Å, and straight above Mo at a depth of 2.96 Å"], "bader_charges_from_the_first_layer_up_e": [-0.13], "Hirshfeld_moments_from_the_first_layer_up_muB": [0.0], "work_function_eV": 4.26, "atoms_ang": ["Mo 0.000 0.000 2.000", "Mo 1.572 1.572 3.572", "Mo 0.000 0.000 5.135", "Mo 1.572 1.572 6.698", "Mo 0.000 0.000 8.286", "Mo 1.572 1.572 9.831", "Mo 0.000 0.000 11.444", "Mo 1.572 1.572 12.983", "Mo 0.001 0.001 14.569", "Mo 1.572 1.572 16.059", "Zn 3.144 3.144 17.528"]}, "with 2 layers": {"neighbours_beneath_from_the_first_layer_up": ["4 Mo at 2.75 Å and 1 Mo at 3.04 Å, and straight above Mo at a depth of 3.04 Å", "4 Zn at 2.58 Å and 1 Mo at 2.93 Å, and straight above Mo at a depth of 2.93 Å"], "bader_charges_from_the_first_layer_up_e": [-0.12, -0.01], "Hirshfeld_moments_from_the_first_layer_up_muB": [0.0, 0.0], "work_function_eV": 4.54, "atoms_ang": ["Mo 0.000 0.000 2.000", "Mo 1.572 1.572 3.572", "Mo 0.001 0.001 5.133", "Mo 1.573 1.573 6.697", "Mo 0.001 0.001 8.288", "Mo 1.573 1.573 9.833", "Mo 0.002 0.002 11.441", "Mo 1.574 1.574 12.973", "Mo 0.003 0.003 14.591", "Mo 1.574 1.574 16.020", "Zn 3.146 3.146 17.633", "Zn 4.718 4.718 18.945"]}, "with 3 layers": {"neighbours_beneath_from_the_first_layer_up": ["4 Mo at 2.69 Å and 1 Mo at 2.96 Å, and straight above Mo at a depth of 2.96 Å", "4 Zn at 2.67 Å and 1 Mo at 3.01 Å, and straight above Mo at a depth of 3.01 Å", "4 Zn at 2.59 Å and 1 Zn at 2.82 Å, and straight above Zn at a depth of 2.82 Å"], "bader_charges_from_the_first_layer_up_e": [-0.1, -0.03, -0.01], "Hirshfeld_moments_from_the_first_layer_up_muB": [0.0, 0.0, 0.0], "work_function_eV": 3.85, "atoms_ang": ["Mo 0.000 0.000 2.000", "Mo 1.572 1.572 3.572", "Mo 0.000 0.000 5.139", "Mo 1.571 1.571 6.695", "Mo -0.001 -0.001 8.290", "Mo 1.571 1.571 9.833", "Mo -0.001 -0.001 11.445", "Mo 1.570 1.570 12.972", "Mo -0.002 -0.002 14.591", "Mo 1.570 1.570 16.031", "Zn 3.142 3.142 17.549", "Zn 4.714 4.714 19.037", "Zn 6.285 6.285 20.373"]}, "with the buried layer": {"top_atoms_ang": ["Mo 1.571 1.571 12.997", "Mo 0.000 0.000 14.546", "Zn 1.571 1.571 15.892", "Mo 3.143 3.143 17.165"]}}, "notes_on_the_results": {"doubts": ["The clean slab is magnetic in r²SCAN+rVV10, which may be an artefact, and the energies there include whatever of that magnetism the metal quenches.", "The stack of 1 didn't converge in r²SCAN+rVV10 in VASP."]}, "run_times": ["r²SCAN+rVV10 relaxation of a bulk metal in our DFT code, 2 runs (1 to 2 atoms): 9 to 10 s each on 8 vCPUs (AMD EPYC).", "r²SCAN+rVV10 relaxation of a clean slab in our DFT code (10 atoms): 305 s on 16 vCPUs (AMD EPYC).", "r²SCAN+rVV10 relaxation of whole layers, with the search for lower states, in our DFT code, 5 runs (11 to 13 atoms): 418 to 704 s each on 8 vCPUs (AMD EPYC, Intel Xeon).", "r²SCAN+rVV10 relaxation of whole layers from a shifted start, with no symmetry, in our DFT code, 8 runs (11 to 13 atoms): 176 to 443 s each on 8 vCPUs (AMD EPYC, Intel Xeon).", "PBEsol relaxation of a bulk metal in our DFT code, 2 runs (1 to 2 atoms): 7 to 8 s each on 8 vCPUs (AMD EPYC).", "PBEsol relaxation of a clean slab in our DFT code (10 atoms): 18 s on 16 vCPUs (AMD EPYC).", "PBEsol relaxation of whole layers, with the search for lower states, in our DFT code, 4 runs (11 to 13 atoms): 106 to 160 s each on 8 vCPUs (AMD EPYC).", "PBEsol relaxation of whole layers from a shifted start, with no symmetry, in our DFT code, 4 runs (11 to 13 atoms): 61 to 87 s each on 8 vCPUs (AMD EPYC).", "rev-vdW-DF2 relaxation of a bulk metal in our DFT code, 2 runs (1 to 2 atoms): 7 to 12 s each on 8 vCPUs (AMD EPYC).", "rev-vdW-DF2 relaxation of a clean slab in our DFT code (10 atoms): 24 s on 16 vCPUs (AMD EPYC).", "rev-vdW-DF2 relaxation of whole layers, with the search for lower states, in our DFT code, 4 runs (11 to 13 atoms): 136 to 234 s each on 8 vCPUs (AMD EPYC, Intel Xeon).", "rev-vdW-DF2 relaxation of whole layers from a shifted start, with no symmetry, in our DFT code, 4 runs (11 to 13 atoms): 63 to 98 s each on 8 vCPUs (AMD EPYC).", "RPBE relaxation of a bulk metal in our DFT code, 2 runs (1 to 2 atoms): 7 to 8 s each on 8 vCPUs (AMD EPYC).", "RPBE relaxation of a clean slab in our DFT code (10 atoms): 20 s on 16 vCPUs (AMD EPYC).", "RPBE relaxation of whole layers, with the search for lower states, in our DFT code, 4 runs (11 to 13 atoms): 147 to 219 s each on 8 vCPUs (AMD EPYC).", "RPBE relaxation of whole layers from a shifted start, with no symmetry, in our DFT code, 4 runs (11 to 13 atoms): 65 to 87 s each on 8 vCPUs (AMD EPYC).", "r²SCAN+rVV10 single point of a clean slab, with the search for lower states, in our DFT code (10 atoms): 146 s on 16 vCPUs (AMD EPYC).", "r²SCAN+rVV10 states of a free atom in our DFT code (1 atoms): 23 s on 8 vCPUs (AMD EPYC).", "PBEsol single point of a clean slab, with the search for lower states, in our DFT code (10 atoms): 52 s on 16 vCPUs (AMD EPYC).", "PBEsol states of a free atom in our DFT code (1 atoms): 11 s on 8 vCPUs (AMD EPYC).", "rev-vdW-DF2 single point of a clean slab, with the search for lower states, in our DFT code (10 atoms): 54 s on 16 vCPUs (AMD EPYC).", "rev-vdW-DF2 states of a free atom in our DFT code (1 atoms): 14 s on 8 vCPUs (AMD EPYC).", "RPBE single point of a clean slab, with the search for lower states, in our DFT code (10 atoms): 62 s on 16 vCPUs (AMD EPYC).", "RPBE states of a free atom in our DFT code (1 atoms): 7 s on 8 vCPUs (AMD EPYC)."]}